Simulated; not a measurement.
{"solid": "CuCl2", "about": "A crystal that was tested as a rival to conductors in their atomic layer deposition. It may be unstable, or no solid at these temperatures. It was relaxed from a database's structure, with no shaking. No other forms were searched, so this needn't be the lowest or the usual one.", "method": "Plane-wave PAW DFT, with no Hubbard U or spin–orbit coupling. rev-vdW-DF2 made the structures, and the other functionals are single points on those. Each energy had a search for lower electronic states, and is extrapolated to no smearing. optB88-vdW is close kin to rev-vdW-DF2, so their agreement shows little, and RPBE has no dispersion, which leaves layered and molecular crystals strained or unbound. Every functional's thermal terms come from rev-vdW-DF2's harmonic phonons (by phonopy), at a fixed volume, with no electronic, magnetic or configurational entropy. Melting, sublimation and other changes of phase are ignored.", "lab_check": "This sort of solid hasn't been checked against measurements here.", "formation_in_eV_an_atom": {"from": "solid Cu and Cl₂ as an ideal gas at 1 bar", "static_energy": {"rev-vdW-DF2": -0.641, "r²SCAN+rVV10": -0.81, "optB88-vdW": -0.711, "RPBE": -0.462}, "agreement_on_that": "The methods agree on the sign, and range over 0.35 eV an atom, or 53% of their mean.", "enthalpy_at_298_K": {"rev-vdW-DF2": -0.628, "r²SCAN+rVV10": -0.798, "optB88-vdW": -0.699, "RPBE": -0.45}, "free_energy_at_200_°C": {"rev-vdW-DF2": -0.391, "r²SCAN+rVV10": -0.561, "optB88-vdW": -0.461, "RPBE": -0.213}, "free_energy_at_300_°C": {"rev-vdW-DF2": -0.343, "r²SCAN+rVV10": -0.513, "optB88-vdW": -0.413, "RPBE": -0.164}, "free_energy_at_400_°C": {"rev-vdW-DF2": -0.296, "r²SCAN+rVV10": -0.465, "optB88-vdW": -0.366, "RPBE": -0.117}}, "in_rev-vdW-DF2": {"space_group": "C2/m (12)", "volume_in_Å³_an_atom": 21.98, "shortest_distances_in_Å": {"Cl–Cl": 3.146, "Cl–Cu": 2.289, "Cu–Cu": 3.326}, "structure": {"cell": {"a_Å": 3.836, "b_Å": 3.836, "c_Å": 6.595, "alpha": 116.428, "beta": 116.428, "gamma": 51.383}, "fractional_positions": "Cu 0.0000 0.0000 0.0000; Cl 0.7246 0.7246 0.2386; Cl 0.2754 0.2754 0.7614"}, "phonons": {"atoms_in_the_supercell": 27, "highest_in_cm⁻¹_with_no_LO–TO_splitting": 306, "zero_point_energy_in_eV_an_atom": 0.03, "entropy_at_298_K_in_J/K_a_mole_of_formula_units": 109.8}}, "Kohn–Sham_gap_in_eV_on_the_k-mesh,_which_can_miss_the_band_edges_or_a_crossing": {"rev-vdW-DF2": 0.02, "r²SCAN+rVV10": 0.77, "optB88-vdW": 0.07, "RPBE": 0.21}, "moments_in_μB": {"rev-vdW-DF2": {"largest_on_an_atom": 0.5, "net_a_formula_unit": 0.98}, "r²SCAN+rVV10": {"largest_on_an_atom": 0.57, "net_a_formula_unit": 1.0}, "optB88-vdW": {"largest_on_an_atom": 0.51, "net_a_formula_unit": 0.99}, "RPBE": {"largest_on_an_atom": 0.53, "net_a_formula_unit": 1.0}}, "doubts": ["Only collinear magnetic orders that fit this cell were searched. Without a U these functionals describe such a salt's open d shells poorly."], "run_times": ["rev-vdW-DF2 relaxation of a crystal, 2 runs (3 atoms): 7 to 11 s each on 16 vCPUs (AMD EPYC).", "rev-vdW-DF2 single point, with a search for lower electronic states, 2 runs (3 atoms): 9 to 14 s each on 16 vCPUs (AMD EPYC).", "r²SCAN+rVV10 single point, with a search for lower electronic states (3 atoms): 8 s on 16 vCPUs (AMD EPYC).", "optB88-vdW single point, with a search for lower electronic states (3 atoms): 7 s on 16 vCPUs (AMD EPYC).", "RPBE single point, with a search for lower electronic states (3 atoms): 7 s on 16 vCPUs (AMD EPYC).", "rev-vdW-DF2 forces for phonopy's finite displacements, in the DFT code (27 atoms): 57 s on 16 vCPUs (AMD EPYC)."]}